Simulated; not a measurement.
{"reaction": "Ru(dmbd)(CO)3 + H → Ru(CH3C(CH2)C(CH2)CH2)(CO)3 + H2", "what": "Abstraction in the gas: H takes H from C.", "abbreviations": {"dmbd": "2,3-dimethylbutadiene, C6H10"}, "about": "One reaction of two uncharged molecules in the gas. The first is a precursor for atomic layer or chemical vapour deposition, a fragment of one or the product of its earlier exchanges, and the other a co-reactant, etchant, by-product or radical that it may meet. Such reactions run where doses overlap, and are only analogues of those on a surface. The reaction was listed by rule, so the same pair may react faster in another way, and its molecules may never have been made. Each is taken as a monomer, though some, such as BH3 and many of Al's, dimerise. Formulas show which atoms are joined, and no multiple bonds.", "method": {"program": "PySCF 2.15.1, in Gaussian basis sets with density fitting. Elements beyond Kr have scalar-relativistic core potentials, and lighter ones no relativity.", "search": "The learned potential OrbMol-v2 searched each molecule's shapes, conformers and spins. It sought the path from random guesses with the bonds half made, and by drawing the free molecules together, and followed each saddle down on both sides. Isomers of one complex are taken to interconvert freely.", "structures": "The lowest few forms of each molecule and the lowest path's saddles were relaxed in ωB97X-D3(BJ), in def2-TZVP with def2-SVP on C and H. So were that path's intermediates, and the reactants' complex and the deepest one where the potential binds them by over 34 kJ/mol, in one whole spin. That functional also gave the harmonic vibrations (by finite differences), the dipoles, the Mayer bond orders and the Hirshfeld charges, whose free atoms are spherical, spin-restricted Hartree–Fock ones.", "energies": "Single points on those structures in def2-TZVPD, with no counterpoise correction. ωB97M-V is the main method, and each molecule has the spin that is lowest in it. Open shells are unrestricted, and so is a singlet saddle, pair's complex or molecule with a partly filled d shell, where ωB97X-D3(BJ) finds that lower. Those states were tested for stability only in that functional, from which the others start. The d⁰ molecules of Cr, Ru and Os were tested too, unless a doubt says otherwise, but are taken as open shells only where all four functionals prefer that by 8 kJ/mol or more, since exact exchange favours it. Other singlet molecules are restricted and untested. r²SCAN has no exact exchange, and usually puts barriers too low. Spin–orbit coupling is left out, but for the levels of free O, OH and halogen atoms, which are from separate first-order PBE0 runs in our DFT code.", "thermal_terms": "Ideal gases at 1 bar, of rigid rotors with unscaled harmonic vibrations, each in one conformer. The entropy of modes under about 100 cm⁻¹ is damped by Grimme's formula. All the methods share these terms.", "rates": "Transition-state theory from the free reactants over each saddle, with Eckart's tunnelling. That is in series with their meeting, as hard spheres 5 Å across, and with the products' parting, by detailed balance with such a meeting (or for a single product, with its falling apart at kT/h). They're forward rates, in the limit of high pressure, with any complex in a steady state. An error of 10 kJ/mol changes one eightfold at 300 °C. The shared entropies' error can be tenfold too, and isn't in the spread."}, "known_errors": ["Against measurements on small molecules, ωB97M-V missed three of our five marks. Its reaction enthalpies are off by 7 kJ/mol on average (8%) in 27 cases with no transition metal, which passed, and by 20 (24%) in 14 with one, which missed. Its 16 rates of abstraction are off threefold on average, which passed. Its 12 other rates are off twentyfold, and their changes between like cases by 106%, which missed. The worst are its only two of transition metals: Ti(NMe2)4 with NH3 is ten million times too slow, for no known reason, and Fe(CO)4 with H2, which changes spin, 20,000 times too fast. Its 20 activation energies are off by 7 kJ/mol (42%), which missed. In that order CCSD(T), which lacks that Ti case, is off by 6%, 16%, elevenfold, eightfold and 21%. Four more cases have no calculated rate. Nearly all the rates are of silanes and germanes, and none is of Mo, W, Ru, Rh or Ir, nor of an exchange between centres, a silylation, an addition to an oxo or a transfer of O.", "In 47 random cases with a rate, most of them small, a separate search from other random starts gave one over ten times higher in 1 (2%), by 300,000 times, and over ten times lower in 2.", "DFT refines only the potential's lowest saddle for a stage, unless that fails. "], "molecules": {"Ru(dmbd)(CO)3": {"spin": "singlet", "reacting_bonds": ["C–H 1.10 Å, order 0.96"], "charges_e": ["Ru +0.29", "C -0.11"], "dipole_D": 2.75, "symmetry_number": 1}, "H": {"spin": "doublet", "dipole_D": 0.0, "symmetry_number": 1}, "Ru(CH3C(CH2)C(CH2)CH2)(CO)3": {"spin": "doublet", "charges_e": ["Ru +0.29"], "dipole_D": 2.31, "symmetry_number": 1}, "H2": {"spin": "singlet", "reacting_bonds": ["H–H 0.76 Å, order 1.00"], "dipole_D": 0.0, "symmetry_number": 2}}, "reaction_enthalpy_at_298_K_kJ_mol": {"ωB97M-V": -40.6, "PW6B95-D3(BJ)": -48.6, "PBE0-D3(BJ)": -39.5, "r²SCAN-D4": -61.2, "range": "21.7 kJ/mol, 46% of their mean size", "signs": "agree"}, "of_which_zero_point_kJ_mol": -9.9, "reaction_entropy_at_298_K_J_mol_K": 22.9, "ωB97M-V_reaction_free_energy_at_1_bar_kJ_mol": {"100 °C": -49.2, "200 °C": -51.9, "300 °C": -54.6, "400 °C": -57.5}, "paths": [{"whole_spin": "doublet", "tries": 208, "path": "The lowest found. A lower one may exist.", "stages": [{"saddle_between": "the reactants' complex and the products' complex, by descents on the potential, whose saddle is like this one", "imaginary_mode_cm-1": "1447i", "enthalpy_over_the_free_reactants_at_298_K_kJ_mol": {"ωB97M-V": 31.9, "PW6B95-D3(BJ)": 22.6, "PBE0-D3(BJ)": 19.3, "r²SCAN-D4": 2.3, "range": "29.6 kJ/mol, 156% of their mean size", "signs": "agree"}, "of_which_zero_point_kJ_mol": -6.4, "entropy_at_298_K_J_mol_K": -95.8, "parting": ["C–H 1.33 Å, order 0.50"], "forming": ["H–H 0.96 Å, order 0.49"], "charge_on_the_first_reactants_atoms_e": 0.01, "spin_on_them": 0.58, "structure_Å": "Ru 0.00 0.00 0.00; C 1.30 -1.24 -1.21; H 1.87 -0.62 -1.91; H 1.90 -2.03 -0.75; C -0.07 -1.58 -1.52; C -0.61 -2.97 -1.32; H -0.59 -3.51 -2.28; H 0.01 -3.53 -0.61; H -1.64 -2.97 -0.95; C -0.90 -0.50 -1.94; C -0.26 0.81 -1.98; H 0.70 0.90 -2.50; H -0.93 1.66 -2.16; C -2.34 -0.68 -2.23; H -2.58 -1.54 -2.88; H -3.00 -1.02 -1.12; H -2.86 0.23 -2.54; C -1.52 0.97 0.69; O -2.42 1.56 1.06; C 1.38 1.21 0.55; O 2.24 1.92 0.81; C 0.04 -1.22 1.49; O 0.07 -1.97 2.36; H -3.45 -1.24 -0.31"}], "lowest_complexes_found": [{"what": "the reactants' complex", "enthalpy_over_the_free_reactants_at_298_K_kJ_mol": {"ωB97M-V": -77.6, "PW6B95-D3(BJ)": -76.1, "PBE0-D3(BJ)": -70.4, "r²SCAN-D4": -84.9, "range": "14.5 kJ/mol, 19% of their mean size", "signs": "agree"}, "entropy_at_298_K_J_mol_K": -79.4, "parting": ["C–H 1.10 Å, order 0.95"], "forming": ["H–H 2.11 Å, order 0.00"], "other_bonds_between_the_two": ["Ru–H 1.63 Å, order 0.81"], "charge_on_the_first_reactants_atoms_e": 0.11, "spin_on_them": 0.99}]}], "rates": {"°C": [100, 200, 300, 400], "log10_rate_constant_cm3_per_molecule_and_s": {"ωB97M-V": [-15.2, -14.4, -13.7, -13.2], "PW6B95-D3(BJ)": [-14.0, -13.3, -12.9, -12.5], "PBE0-D3(BJ)": [-13.5, -13.0, -12.6, -12.3], "r²SCAN-D4": [-11.4, -11.2, -11.1, -11.0], "range": [3.8, 3.2, 2.6, 2.2]}, "ωB97M-V_log10_chance_per_collision": [-6.6, -5.8, -5.2, -4.7], "ωB97M-V_limited_at_300_°C_by": "a saddle", "ωB97M-V_tunnelling_factor_at_the_highest_saddle": [4.4, 2.4, 1.8, 1.5]}, "run_times": ["search over shapes, conformers and spins, with the learned potential OrbMol-v2, 3 runs (2 to 23 atoms): 12 to 163 s each on 4 vCPUs (AMD EPYC, Intel Xeon).", "ωB97X-D3(BJ) relaxations and vibrations, and single points in four functionals, in PySCF, 2 runs (22 to 23 atoms): 2,639 to 2,676 s each on 16 vCPUs (AMD EPYC, Intel Xeon).", "ωB97X-D3(BJ) relaxations and vibrations, and single points in four functionals, in PySCF, 2 runs (1 to 2 atoms): 3 to 8 s each on 4 vCPUs (AMD EPYC).", "search for a reaction's path, with the learned potential OrbMol-v2, 2 runs (24 atoms): 972 to 1,017 s each on 16 vCPUs (AMD EPYC).", "ωB97X-D3(BJ) saddle search and vibrations, and single points in four functionals, in PySCF (24 atoms): 2,094 s on 16 vCPUs (AMD EPYC).", "ωB97X-D3(BJ) relaxation of a complex, its vibrations, and single points in four functionals, in PySCF (24 atoms): 3,738 s on 16 vCPUs (AMD EPYC)."]}